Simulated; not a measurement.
{"series": "The 180° wall on (100), with the tetragonal pattern reversed and the polar layers in register, moving so that the threefold oxygens pass through the cations' plane, into the next tetrahedron along c, in bulk ZrO₂ that is strained across its polar axis", "what_changes": "the strain along b", "about": "These values are gathered from the members' own records, and the series may have further members that aren't given here. A pair of members is compared in the methods that have both. The methods disagree on it if two put it in opposite orders, each by more than any stated margin, and it's otherwise too close to tell if one is within that margin. Signs are counted likewise. A percentage is null where the mean size is within the margin. Agreement between methods doesn't show that they're right.", "quantities": [{"quantity": "the wall's energy, in mJ/m²", "methods_and_checks": ["Plane-wave PAW DFT at 0 K in the DFT code. r²SCAN+rVV10, r²SCAN and PBEsol each have their own structures, and the LDA and HSE06 are single points on the first's, scaled to their own lattices. No directly measured wall energy was found to check these against."], "members": [{"member": "−3%", "r²SCAN+rVV10": 152.4, "r²SCAN": 172.1, "PBEsol": 154.3, "LDA": 155.7, "HSE06": 194.7}, {"member": "−1.5%", "r²SCAN+rVV10": 195.5, "r²SCAN": 217.5, "PBEsol": 196.0, "LDA": 195.9, "HSE06": 246.3}, {"member": "0%", "r²SCAN+rVV10": 232.6, "r²SCAN": 256.4, "PBEsol": 231.2, "LDA": 231.0, "HSE06": 284.7}, {"member": "+1.5%", "r²SCAN+rVV10": 262.5, "r²SCAN": 291.9, "PBEsol": 259.5, "LDA": 255.5, "HSE06": 320.0}, {"member": "+3%", "r²SCAN+rVV10": 286.3, "r²SCAN": 308.0, "PBEsol": 279.9, "LDA": 277.6, "HSE06": 338.2}], "agreement": {"margin": 2.0, "all methods": {"on_each_member's_sign": {"agree": 5, "disagree": 0}, "on_each_pair's_order": {"agree": 10, "disagree": 0}}, "r²SCAN against r²SCAN+rVV10": {"on_each_member's_sign": {"agree": 5, "disagree": 0}, "on_each_pair's_order": {"agree": 10, "disagree": 0}, "mean_difference": 23.3, "mean_absolute_difference_as_percent_of_the_mean_size": 10.3, "mean_absolute_difference_in_changes_between_members_as_percent_of_their_mean_size": 6.4}, "PBEsol against r²SCAN+rVV10": {"on_each_member's_sign": {"agree": 5, "disagree": 0}, "on_each_pair's_order": {"agree": 10, "disagree": 0}, "mean_difference": -1.68, "mean_absolute_difference_as_percent_of_the_mean_size": 1.2, "mean_absolute_difference_in_changes_between_members_as_percent_of_their_mean_size": 6.0}, "LDA against r²SCAN+rVV10": {"on_each_member's_sign": {"agree": 5, "disagree": 0}, "on_each_pair's_order": {"agree": 10, "disagree": 0}, "mean_difference": -2.72, "mean_absolute_difference_as_percent_of_the_mean_size": 1.9, "mean_absolute_difference_in_changes_between_members_as_percent_of_their_mean_size": 9.4}, "HSE06 against r²SCAN+rVV10": {"on_each_member's_sign": {"agree": 5, "disagree": 0}, "on_each_pair's_order": {"agree": 10, "disagree": 0}, "mean_difference": 50.9, "mean_absolute_difference_as_percent_of_the_mean_size": 22.5, "mean_absolute_difference_in_changes_between_members_as_percent_of_their_mean_size": 9.5}}}, {"quantity": "the barrier to one step of the whole wall, in mJ/m²", "methods_and_checks": ["Plane-wave PAW DFT at 0 K in the DFT code. r²SCAN+rVV10, r²SCAN and PBEsol each have their own structures, and the LDA and HSE06 are single points on the first's, scaled to their own lattices. These barriers are for a periodic cell, and none has been checked against a measurement. In AlN eight defects' effects on one changed by 100% of their mean size, on average, in a cell of twice the area."], "members": [{"member": "−3%", "r²SCAN+rVV10": 33.9, "r²SCAN": 31.2, "PBEsol": 37.3, "LDA": 44.6, "HSE06": 36.8}, {"member": "−1.5%", "r²SCAN+rVV10": 28.6, "r²SCAN": 26.7, "PBEsol": 32.5, "LDA": 38.7, "HSE06": 29.7}, {"member": "0%", "r²SCAN+rVV10": 23.7, "r²SCAN": 22.0, "PBEsol": 26.9, "LDA": 31.6, "HSE06": 27.3}, {"member": "+1.5%", "r²SCAN+rVV10": 19.0, "r²SCAN": 13.8, "PBEsol": 21.9, "LDA": 26.5, "HSE06": 20.4}, {"member": "+3%", "r²SCAN+rVV10": 13.5, "r²SCAN": 18.0, "PBEsol": 17.7, "LDA": 16.7, "HSE06": 22.3}], "agreement": {"margin": 2.0, "all methods": {"on_each_member's_sign": {"agree": 5, "disagree": 0}, "on_each_pair's_order": {"agree": 9, "disagree": 1}}, "r²SCAN against r²SCAN+rVV10": {"on_each_member's_sign": {"agree": 5, "disagree": 0}, "on_each_pair's_order": {"agree": 9, "disagree": 1}, "mean_difference": -1.4, "mean_absolute_difference_as_percent_of_the_mean_size": 13.5, "mean_absolute_difference_in_changes_between_members_as_percent_of_their_mean_size": 40.5}, "PBEsol against r²SCAN+rVV10": {"on_each_member's_sign": {"agree": 5, "disagree": 0}, "on_each_pair's_order": {"agree": 10, "disagree": 0}, "mean_difference": 3.52, "mean_absolute_difference_as_percent_of_the_mean_size": 14.8, "mean_absolute_difference_in_changes_between_members_as_percent_of_their_mean_size": 6.5}, "LDA against r²SCAN+rVV10": {"on_each_member's_sign": {"agree": 5, "disagree": 0}, "on_each_pair's_order": {"agree": 10, "disagree": 0}, "mean_difference": 7.88, "mean_absolute_difference_as_percent_of_the_mean_size": 33.2, "mean_absolute_difference_in_changes_between_members_as_percent_of_their_mean_size": 34.9}, "HSE06 against r²SCAN+rVV10": {"on_each_member's_sign": {"agree": 5, "disagree": 0}, "on_each_pair's_order": {"agree": 9, "disagree": 0, "too_close_to_tell": 1}, "mean_difference": 3.56, "mean_absolute_difference_as_percent_of_the_mean_size": 15.0, "mean_absolute_difference_in_changes_between_members_as_percent_of_their_mean_size": 34.9}}}]}